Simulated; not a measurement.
{"material": "R-3m Ba₂NF(0001) on P-6m2 InSe(0001)", "family": "junctions of semiconductors and insulators", "design": {"substrate": "InSe P-6m2", "film": "Ba2NF", "fit": 1}, "method": "One abrupt interface between two stoichiometric slabs in vacuum, at 0 K, with the film strained to the substrate. Indices are on the axes of each space group's standard setting. Each crystal was relaxed beforehand in r²SCAN+rVV10 in VASP. The learned potential PET-MAD ranked its faces and endings, and with D3 chose the arrangement, and but for magnetic metals and some other magnets set the film's thinning and inner displacements and each slab's far face, which DFT holds as they are. r²SCAN+rVV10 in our DFT code (PAW, 480 eV, dipole correction) relaxed up to 6 Å on each side of the interface, and the same atoms of each slab alone, for up to three pairs of endings. The values are those of the pair with the highest work of separation less the cost of its two cuts, which is the potential's less what the bare slabs gain in DFT. Band edges are those of the unstrained bulk crystals in HSE06, plus any spin–orbit shift from r²SCAN in VASP, lined up by the atoms' potentials in each slab's middle, and followed to the interface along any field there.", "check_against_measurements": {"summary": "The valence offsets were compared with published measurements on 103 pairs, whatever face was measured, and the conduction offsets on 40, many of them derived from measured gaps. They were 0.91 and 0.93 eV off (root mean square). Half of the valence offsets were within 0.38 eV, but 19 missed by over 1 eV, and the worst by 3.9 eV. Sorted afterwards, those with a face that is said to be made neutral by a partly filled plane, or with a warning of a field, did no better than predicting no change, and those with a gap of over 6 eV were about 1.2 eV off. The work and the dipole are unchecked. About a fifth of the library was added after this comparison: most of its magnets, ordered alloys and semimetals, every crystal of over 24 atoms, and those with Pr, Nd or a noble gas.", "properties": {"valence offset": {"bar": "missed, with a mean error in a change of 0.92 eV, against a bar of 0.35 and 1.76 for predicting no change", "least_change_taken_as_resolved": "0.95 eV"}, "conduction offset": {"bar": "missed, with a mean error in a change of 0.70 eV, against a bar of 0.35 and 1.42 for predicting no change", "least_change_taken_as_resolved": "0.95 eV"}}}, "known_limit": "Our DFT code often warns that a k-mesh, which is shifted off Γ, lacks the crystal's symmetry. For 107 bulk crystals with that warning, the HSE06 gaps were within 0.1 eV of VASP's. Its effect on the slabs is untested.", "warnings": ["Nothing tests how far the two crystals would react in time, or whether this interface could be grown. Other faces, endings or oxygen contents can give very different values."], "caution": "Some of these results are doubtful; see the notes after them.", "substrate": {"formula": "InSe", "space_group": "P-6m2", "lattice_lengths_A": [4.026, 4.026, 16.891], "face": "(0001)", "cells_in_the_ending": 1, "outer_planes_before_relaxing": "Se, In at 1.3 Å", "on_the_relaxed_bare_face": "each element's outermost atom lies at a depth of 0.0 Å for Se and 1.3 Å for In", "hse06_gap_eV": 1.1, "r2scan_rvv10_gap_without_spin_orbit_coupling_eV": 0.79, "spin_orbit_coupling_included": true, "bare_ionisation_energy_eV": 5.66, "bare_electron_affinity_eV": 4.56}, "film": {"formula": "Ba2NF", "space_group": "R-3m", "lattice_lengths_A": [3.977, 3.977, 19.709], "face": "(0001)", "cells_in_the_ending": 2, "outer_planes_before_relaxing": "F, Ba₂ at 1.8 Å", "on_the_relaxed_bare_face": "each element's outermost atom lies at a depth of 0.0 Å for F, 1.2 Å for Ba and 2.7 Å for N", "note": "The lattice lengths are the unstrained crystal's, and the bare levels the strained film's.", "hse06_gap_eV": 1.84, "r2scan_rvv10_gap_without_spin_orbit_coupling_eV": 1.1, "spin_orbit_coupling_included": true, "bare_ionisation_energy_eV": 3.32, "bare_electron_affinity_eV": 1.48}, "fit": "2 cells of Ba₂NF(0001) on 2 of InSe(0001), with [11-20] along [11-20], in 28.1 Å² and 64 atoms; the film is strained by +1.2% and +1.2% in the plane and −1.2% along its normal", "values": {"valence_offset_eV": 0.77, "conduction_offset_eV": 1.51, "work_of_separation_J_per_m2": 0.45, "shortest_distance_across_A": 3.11, "interface_dipole_eV": -1.57, "alignment": "staggered (type II), with the lower conduction edge in InSe and the higher valence edge in Ba₂NF"}, "standard_errors": {"valence_offset_eV": 0.2, "conduction_offset_eV": 0.2, "interface_dipole_eV": 0.2}, "definitions": {"valence_offset_eV": "The film's valence edge less the substrate's.", "conduction_offset_eV": "The film's conduction edge less the substrate's.", "work_of_separation_J_per_m2": "The energy to part the interface into two relaxed slabs, with the film still strained.", "shortest_distance_across_A": "The shortest distance between an atom of the substrate and one of the film.", "interface_dipole_eV": "How far joining raises the film's levels against the substrate's, from where a common vacuum level puts them.", "standard_errors": "Rough allowances for tied endings, a field in a slab, charge in r²SCAN's bands or a semimetal's gap on the k-mesh. They aren't statistical, and leave out the method's own error."}, "search": ["the learned potential PET-MAD, with D3's dispersion, relaxed 32 placings, and has a work of separation of 0.57 J/m² for this one", "InSe ends, before relaxing and in one cell of its face, in Se, In at 1.3 Å", "Ba₂NF(0001) is made neutral by a partly filled outer plane, and ends, before relaxing and in 2 cells of its face, in F, Ba₂ at 1.8 Å"], "other_endings": [], "bonding": "shortest distance across 3.11 Å (F–Se, the film's atom first); contacts within 1.17 times their covalent radii and 0.7 Å of both atoms' shortest: none", "structure": {"cell_A": [[4.026, 0.0, 0.0], [0.0, 6.973, 0.0], [0.0, 0.0, 71.68]], "symbols": "Se In In Se Se In In Se Se In In Se Se In In Se Se In In Se Se In In Se Se In In Se Se In In Se F Ba Ba N N Ba Ba F F Ba Ba N N Ba Ba F F Ba Ba N N Ba Ba F F Ba Ba N N Ba Ba F", "substrate_atoms": 32, "positions_from_the_learned_potential_A": [[0.0, 0.01, 6.89], [0.0, 2.33, 8.16], [0.0, 2.32, 10.95], [0.0, 0.0, 12.21], [2.01, 1.16, 15.34], [0.0, 0.0, 16.6], [0.0, 0.0, 19.39], [2.01, 1.16, 20.66], [0.0, 0.0, 23.78], [0.0, 2.32, 25.05], [0.0, 2.32, 27.84], [0.0, 0.0, 29.1], [2.01, 1.16, 32.23], [4.02, 6.97, 33.46], [0.01, 6.94, 36.24], [2.02, 1.07, 37.57], [2.02, 3.49, 6.89], [2.02, 5.82, 8.16], [2.01, 5.81, 10.95], [2.01, 3.49, 12.21], [0.0, 4.65, 15.34], [2.01, 3.49, 16.6], [2.01, 3.49, 19.39], [0.0, 4.65, 20.66], [2.01, 3.49, 23.78], [2.01, 5.81, 25.05], [2.01, 5.81, 27.84], [2.01, 3.49, 29.1], [0.0, 4.65, 32.23], [2.01, 3.49, 33.49], [2.03, 3.43, 36.32], [0.01, 4.66, 37.63], [2.05, 3.44, 64.79], [2.05, 5.69, 63.45], [0.04, 2.35, 63.57], [0.03, 4.58, 62.08], [2.05, 1.09, 61.85], [0.03, 6.94, 60.49], [2.04, 3.37, 60.52], [0.03, 2.25, 58.64], [2.04, 5.74, 58.64], [0.03, 4.58, 56.89], [2.04, 1.09, 56.89], [2.05, 3.42, 55.4], [0.03, 6.9, 55.4], [2.04, 5.74, 53.91], [0.03, 2.26, 53.91], [2.04, 1.09, 52.15], [0.03, 4.58, 52.15], [2.04, 3.42, 50.4], [0.03, 6.9, 50.4], [0.03, 2.25, 48.91], [2.05, 5.74, 48.91], [0.03, 4.58, 47.42], [2.04, 1.09, 47.42], [0.03, 6.9, 45.66], [2.04, 3.42, 45.66], [0.0, 2.28, 43.71], [2.02, 5.74, 43.77], [2.03, 1.08, 42.2], [0.02, 4.61, 42.45], [2.02, 3.4, 40.7], [0.02, 6.94, 40.74], [0.01, 2.27, 39.67]], "relaxed_positions_A": [[0.0, 0.01, 6.89], [0.0, 2.33, 8.16], [0.0, 2.32, 10.95], [0.0, 0.0, 12.21], [2.01, 1.16, 15.34], [0.0, 0.0, 16.6], [0.0, 0.0, 19.39], [2.01, 1.16, 20.66], [0.0, 0.0, 23.78], [0.0, 2.32, 25.05], [0.0, 2.32, 27.84], [0.0, 0.0, 29.1], [2.01, 1.16, 32.23], [4.03, 6.97, 33.47], [0.01, 6.97, 36.23], [2.02, 1.09, 37.54], [2.02, 3.49, 6.89], [2.02, 5.82, 8.16], [2.01, 5.81, 10.95], [2.01, 3.49, 12.21], [0.0, 4.65, 15.34], [2.01, 3.49, 16.6], [2.01, 3.49, 19.39], [0.0, 4.65, 20.66], [2.01, 3.49, 23.78], [2.01, 5.81, 25.05], [2.01, 5.81, 27.84], [2.01, 3.49, 29.1], [0.0, 4.65, 32.23], [2.01, 3.49, 33.51], [2.03, 3.45, 36.31], [0.02, 4.68, 37.59], [2.04, 3.45, 64.64], [2.04, 5.7, 63.3], [0.03, 2.36, 63.42], [0.03, 4.59, 61.93], [2.04, 1.1, 61.7], [0.02, 6.95, 60.33], [2.04, 3.38, 60.37], [0.02, 2.26, 58.48], [2.03, 5.75, 58.48], [0.02, 4.59, 56.73], [2.03, 1.1, 56.73], [2.04, 3.43, 55.24], [0.02, 6.91, 55.24], [2.03, 5.75, 53.76], [0.02, 2.27, 53.76], [2.03, 1.1, 52.0], [0.02, 4.59, 52.0], [2.03, 3.43, 50.24], [0.02, 6.91, 50.24], [0.02, 2.26, 48.75], [2.04, 5.75, 48.75], [0.02, 4.59, 47.27], [2.03, 1.1, 47.27], [0.02, 6.91, 45.51], [2.03, 3.43, 45.51], [0.01, 2.29, 43.7], [2.03, 5.75, 43.75], [2.03, 1.09, 42.17], [0.02, 4.6, 42.4], [2.02, 3.42, 40.7], [0.01, 6.97, 40.75], [0.01, 2.28, 39.59]], "largest_force_eV_per_A": 0.022}, "notes_on_the_results": {"warnings": ["Ba₂NF's bare levels, and so the dipole, are those of its partly filled plane, and may be far from a real surface's. So may the line-up, where the crystals hardly bond.", "In r²SCAN's narrower gaps the two crystals' bands overlap, so charge that passes between them may make the offsets too small."]}, "run_times": ["structure search with the learned potential PET-MAD and D3 (64 atoms): 59 s on 16 vCPUs (Intel Xeon).", "r²SCAN+rVV10 potentials and edges of a bulk crystal in our DFT code, 2 runs (4 to 8 atoms): 5 to 7 s each on 16 vCPUs (AMD EPYC).", "HSE06 band edges of a bulk crystal in our DFT code, 2 runs (4 to 8 atoms): 5 to 10 s each on 16 vCPUs (AMD EPYC).", "r²SCAN+rVV10 relaxation of a slab in our DFT code, 3 runs (32 to 64 atoms): 18 to 300 s each on 16 vCPUs (Intel Xeon).", "r²SCAN+rVV10 single point of a slab in our DFT code, 3 runs (32 to 64 atoms): 31 to 232 s each on 16 vCPUs (Intel Xeon)."]}